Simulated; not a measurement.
{"reaction": "Zr(OH)2F2 + H2O → Zr(OH)3F + HF", "what": "Protolysis in the gas: the OH of H2O takes the place of F on Zr, and that leaves with its H.", "about": "One reaction of two uncharged molecules in the gas. The first is a precursor for atomic layer or chemical vapour deposition, a fragment of one or the product of its earlier exchanges, and the other a co-reactant, etchant, by-product or radical that it may meet. Such reactions run where doses overlap, and are only analogues of those on a surface. The reaction was listed by rule, so the same pair may react faster in another way, and its molecules may never have been made. Each is taken as a monomer, though some, such as BH3 and many of Al's, dimerise. Formulas show which atoms are joined, and no multiple bonds.", "method": {"program": "PySCF 2.15.1, in Gaussian basis sets with density fitting. Elements beyond Kr have scalar-relativistic core potentials, and lighter ones no relativity.", "search": "The learned potential OrbMol-v2 searched each molecule's shapes, conformers and spins. It sought the path from random guesses with the bonds half made, and by drawing the free molecules together, and followed each saddle down on both sides. Isomers of one complex are taken to interconvert freely.", "structures": "The lowest few forms of each molecule and the lowest path's saddles were relaxed in ωB97X-D3(BJ), in def2-TZVP with def2-SVP on C and H. So were that path's intermediates, and the reactants' complex and the deepest one where the potential binds them by over 34 kJ/mol, in one whole spin. That functional also gave the harmonic vibrations (by finite differences), the dipoles, the Mayer bond orders and the Hirshfeld charges, whose free atoms are spherical, spin-restricted Hartree–Fock ones.", "energies": "Single points on those structures in def2-TZVPD, with no counterpoise correction. ωB97M-V is the main method, and each molecule has the spin that is lowest in it. Open shells are unrestricted, and so is a singlet saddle, pair's complex or molecule with a partly filled d shell, where ωB97X-D3(BJ) finds that lower. Those states were tested for stability only in that functional, from which the others start. The d⁰ molecules of Cr, Ru and Os were tested too, unless a doubt says otherwise, but are taken as open shells only where all four functionals prefer that by 8 kJ/mol or more, since exact exchange favours it. Other singlet molecules are restricted and untested. r²SCAN has no exact exchange, and usually puts barriers too low. Spin–orbit coupling is left out, but for the levels of free O, OH and halogen atoms, which are from separate first-order PBE0 runs in our DFT code.", "CCSD(T)": "On restricted Hartree–Fock orbitals with a frozen core, in def2-TZVPP, plus MP2's change on going to def2-QZVPP. It isn't extrapolated to a complete basis. Transition metals' outer s and p shells, and the d shells of Ga to Br and In to I, are correlated in these valence bases with no counterpoise correction, which overbinds their saddles and complexes (by up to 26 kJ/mol, or 39%, in a few tests in MP2).", "thermal_terms": "Ideal gases at 1 bar, of rigid rotors with unscaled harmonic vibrations, each in one conformer. The entropy of modes under about 100 cm⁻¹ is damped by Grimme's formula. All the methods share these terms.", "rates": "Transition-state theory from the free reactants over each saddle, with Eckart's tunnelling. That is in series with their meeting, as hard spheres 5 Å across, and with the products' parting, by detailed balance with such a meeting (or for a single product, with its falling apart at kT/h). They're forward rates, in the limit of high pressure, with any complex in a steady state. An error of 10 kJ/mol changes one eightfold at 300 °C. The shared entropies' error can be tenfold too, and isn't in the spread."}, "known_errors": ["Against measurements on small molecules, ωB97M-V missed three of our five marks. Its reaction enthalpies are off by 7 kJ/mol on average (8%) in 27 cases with no transition metal, which passed, and by 20 (24%) in 14 with one, which missed. Its 16 rates of abstraction are off threefold on average, which passed. Its 12 other rates are off twentyfold, and their changes between like cases by 106%, which missed. The worst are its only two of transition metals: Ti(NMe2)4 with NH3 is ten million times too slow, for no known reason, and Fe(CO)4 with H2, which changes spin, 20,000 times too fast. Its 20 activation energies are off by 7 kJ/mol (42%), which missed. In that order CCSD(T), which lacks that Ti case, is off by 6%, 16%, elevenfold, eightfold and 21%. Four more cases have no calculated rate. Nearly all the rates are of silanes and germanes, and none is of Mo, W, Ru, Rh or Ir, nor of an exchange between centres, a silylation, an addition to an oxo or a transfer of O.", "In 47 random cases with a rate, most of them small, a separate search from other random starts gave one over ten times higher in 1 (2%), by 300,000 times, and over ten times lower in 2.", "DFT refines only the potential's lowest saddle for a stage, unless that fails. "], "molecules": {"Zr(OH)2F2": {"spin": "singlet", "reacting_bonds": ["Zr–F 1.92 Å, order 0.88"], "charges_e": ["Zr +0.96"], "dipole_D": 3.34, "symmetry_number": 2}, "H2O": {"spin": "singlet", "reacting_bonds": ["H–O 0.96 Å, order 1.00"], "dipole_D": 2.05, "symmetry_number": 2}, "Zr(OH)3F": {"spin": "singlet", "reacting_bonds": ["Zr–O 1.92 Å, order 0.91"], "charges_e": ["Zr +0.92"], "dipole_D": 3.0, "symmetry_number": 3}, "HF": {"spin": "singlet", "reacting_bonds": ["H–F 0.93 Å, order 0.97"], "dipole_D": 1.9, "symmetry_number": 1}}, "reaction_enthalpy_at_298_K_kJ_mol": {"ωB97M-V": 50.9, "PW6B95-D3(BJ)": 51.3, "PBE0-D3(BJ)": 51.8, "r²SCAN-D4": 56.0, "CCSD(T)": 47.4, "range": "8.6 kJ/mol, 17% of their mean size", "signs": "agree"}, "of_which_zero_point_kJ_mol": -5.3, "reaction_entropy_at_298_K_J_mol_K": 2.9, "ωB97M-V_reaction_free_energy_at_1_bar_kJ_mol": {"100 °C": 49.9, "200 °C": 49.5, "300 °C": 48.8, "400 °C": 48.1}, "paths": [{"whole_spin": "singlet", "tries": 244, "path": "The lowest that one search found. A lower one may exist.", "another_search": "Those tries were in two searches, and the other's path is 0.9 powers of ten slower at 300 °C in ωB97M-V.", "stages": [{"no_barrier": "On the potential the free products can fall together into the reactants' complex with no barrier. ωB97X-D3(BJ) single points at 20 places on that approach, from +0 to -123 kJ/mol over those molecules in their lowest spins, show none over 4 kJ/mol, though one between two of them wouldn't show, and that functional and basis tend to bind more than ωB97M-V does."}], "lowest_complexes_found": [{"what": "the reactants' complex", "enthalpy_over_the_free_reactants_at_298_K_kJ_mol": {"ωB97M-V": -57.5, "PW6B95-D3(BJ)": -52.8, "PBE0-D3(BJ)": -53.4, "r²SCAN-D4": -59.8, "range": "7.0 kJ/mol, 13% of their mean size", "signs": "agree"}, "entropy_at_298_K_J_mol_K": -140.3, "parting": ["Zr–F 1.94 Å, order 0.82", "H–O 0.97 Å, order 0.96"], "forming": ["Zr–O 2.40 Å, order 0.28", "H–F 2.49 Å, order 0.00"], "charge_on_the_first_reactants_atoms_e": -0.2}]}], "rates": {"no_saddle": "The methods enter only by the reaction's free energy, so their agreement says nothing of the rate's error.", "°C": [100, 200, 300, 400], "log10_rate_constant_cm3_per_molecule_and_s": {"ωB97M-V": [-16.3, -14.7, -13.6, -12.9], "PW6B95-D3(BJ)": [-16.3, -14.7, -13.7, -12.9], "PBE0-D3(BJ)": [-16.4, -14.8, -13.7, -13.0], "r²SCAN-D4": [-17.0, -15.2, -14.1, -13.3], "CCSD(T)": [-15.8, -14.3, -13.3, -12.6], "range": [1.2, 0.9, 0.8, 0.7]}, "ωB97M-V_log10_chance_per_collision": [-7.0, -5.5, -4.5, -3.8], "ωB97M-V_limited_at_300_°C_by": "the products' parting, so this is only a ceiling, and the need to line up can make the real rate far lower"}, "run_times": ["search over shapes, conformers and spins, with the learned potential OrbMol-v2, 4 runs (2 to 8 atoms): 12 to 36 s each on 4 vCPUs (AMD EPYC, Intel Xeon).", "ωB97X-D3(BJ) relaxations and vibrations, and single points in four functionals, in PySCF, 2 runs (7 to 8 atoms): 157 to 161 s each on 8 vCPUs (AMD EPYC, Intel Xeon).", "ωB97X-D3(BJ) relaxations and vibrations, and single points in four functionals, in PySCF, 2 runs (2 to 3 atoms): 10 to 18 s each on 4 vCPUs (AMD EPYC).", "search for a reaction's path, with the learned potential OrbMol-v2, 2 runs (10 atoms): 154 to 314 s each on 16 vCPUs (AMD EPYC, Intel Xeon).", "ωB97X-D3(BJ) saddle search and vibrations, and single points in four functionals, in PySCF (10 atoms): 1,451 s on 8 vCPUs (AMD EPYC).", "ωB97X-D3(BJ) relaxation of a complex, its vibrations, and single points in four functionals, in PySCF, 2 runs (10 atoms): 397 to 962 s each on 8 vCPUs (AMD EPYC).", "CCSD(T) in a triple-zeta basis, and MP2 in that and a quadruple-zeta one, in PySCF (10 atoms): 1,039 s on 16 vCPUs (AMD EPYC).", "ωB97X-D3(BJ) single points along a path, in PySCF (10 atoms): 224 s on 8 vCPUs (AMD EPYC).", "CCSD(T) in a triple-zeta basis, and MP2 in that and a quadruple-zeta one, in PySCF, 2 runs (7 to 8 atoms): 297 to 373 s each on 8 vCPUs (AMD EPYC, Intel Xeon).", "CCSD(T) in a triple-zeta basis, and MP2 in that and a quadruple-zeta one, in PySCF, 2 runs (2 to 3 atoms): 4 to 5 s each on 4 vCPUs (AMD EPYC)."]}